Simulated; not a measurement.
{"formula": "YAgGa2", "space_group": "Pnma", "property": "Bader charges", "method": {"name": "r²SCAN, with Bader's analysis of the density", "program": "our DFT code", "known_error": "In our tests on over 100 crystals, our DFT code's and VASP's mean charges of an element differed by 0.01 e in the median, and by about 0.3 e at most, in perchlorates, where our DFT code's match a calculation with all the electrons."}, "notes": ["Sites are numbered by element in the order of the structure's list, and are given only where an element's atoms differ by 0.05 e or more.", "A Bader charge is not an oxidation state: in a salt it's usually smaller, and in an alloy it also counts how the atoms share the space.", "Our own script averages the atoms' charges, and gives any maximum of the density on a bond between two like atoms of a non-metal or metalloid to those atoms.", "Electrons between the atoms, as in an electride, count as an atom's unless the density has a maximum there."], "values": {"mean_charges_e": {"Y": 1.62, "Ag": -0.61, "Ga": -0.5}, "charges_of_unlike_sites_e": {"Ga1": -0.55, "Ga2": -0.46}, "mean_basin_volumes_Å3": {"Y": 16.1, "Ag": 21.6, "Ga": 19.4}}, "structure": {"cell": {"a": 6.942, "b": 4.32, "c": 10.188}, "sites": [["Y", "4c", 0.2201, 0.25, 0.1755], ["Ag", "4c", 0.4541, 0.25, 0.9043], ["Ga", "4c", 0.0725, 0.25, 0.8468], ["Ga", "4c", 0.2978, 0.25, 0.4651]], "relaxed_in": "r²SCAN", "starting_structure": "a guess, made by putting other elements into another crystal's structure, and relaxing or resizing it with learned potentials"}, "ground_state": {"method": "r²SCAN", "program": "our DFT code", "energy_above_hull_meV_per_atom": 20, "magnetic_order": "none"}, "run_times": {"this_property": ["Our DFT code, r²SCAN single point with Bader charges (16 atoms, 288 k-points): 26 s on 16 vCPUs (AMD EPYC)."]}}